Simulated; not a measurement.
{"formula": "ScIrGe2", "space_group": "Immm", "property": "orbital make-up of the electronic states", "method": {"name": "r²SCAN, with Löwdin's projections of the states", "program": "our DFT code", "known_error": "In our tests on 61 crystals, our DFT code and VASP agreed within 0.05 eV on a centre and 1 point on a share nine times in ten, but another choice of orbitals often changes a share by 10 to 60% of itself, and typically moves a centre by 0.1 eV, or by 0.3 for an early metal's d and 0.7 for a metal's p."}, "notes": ["Our DFT code projects the states on free atoms' orbitals, made orthogonal by Löwdin's method, and our own script averages over energy, so counts and shares are approximate.", "A shell's centre is the mean energy of the middle 80% of its filled states, over all its element's atoms, and its marks are the means around their 10% and 90% points. Its count includes its share of the bonds, so a formally empty shell has one too.", "Energies are from the Fermi level, and states are counted down to −12 eV, or −17 for Sc 3d, Ge 4s and Ge 4p. A shell may have gaps between its marks, so its centre is a mean and needn't be a level. Weight in a distant band can pull a mark far out, and the centre too.", "Densities of states are of both spins, and are converged to about 5%, except beside narrow peaks and in dips. Those at the Fermi level are averaged over about 0.1 eV, so beside a steep edge they take in its tail.", "The rest of the states lies in shells that aren't named, such as most elements' outer s, or in no orbital, as between the atoms. Most metals' empty p shells aren't projected on, so their neighbours' counts and shares take in part of that weight.", "The d shell of Sc is wide enough to take in part of the neighbours' states, so its weight in the filled states and at the Fermi level can be too high.", "These states are calculated without spin–orbit coupling, which would split Ir 5d."], "structure": {"cell": {"a": 4.075, "b": 8.695, "c": 15.979}, "sites": [["Sc", "4g", 0, 0.2359, 0], ["Sc", "4i", 0, 0, 0.2034], ["Ir", "8l", 0, 0.2503, 0.3567], ["Ge", "4i", 0, 0, 0.4242], ["Ge", "4j", 0.5, 0, 0.0756], ["Ge", "8l", 0, 0.3485, 0.2056]], "relaxed_in": "r²SCAN", "starting_structure": "a guess, made by putting other elements into another crystal's structure, and relaxing or resizing it with learned potentials"}, "values": {"filled_shells": {"Sc 3d": {"electrons_per_atom": 1.8, "centre_eV": -2.2, "lower_mark_eV": -6.9, "upper_mark_eV": -0.4}, "Ir 5d": {"electrons_per_atom": 8.1, "centre_eV": -3.4, "lower_mark_eV": -5.7, "upper_mark_eV": -1.5}, "Ge 4s": {"electrons_per_atom": 1.4, "centre_eV": -9.26, "lower_mark_eV": -11.5, "upper_mark_eV": -3.8}, "Ge 4p": {"electrons_per_atom": 2.9, "centre_eV": -3.81, "lower_mark_eV": -7.8, "upper_mark_eV": -1.0}}, "states_at_the_fermi_level_per_eV_per_atom": 0.34, "mean_states_per_eV_per_atom_in_ranges_from_the_fermi_level": {"−1.5 to 0 eV": 0.5, "−0.3 to 0 eV": 0.33, "0 to 0.3 eV": 0.31, "0 to 1.5 eV": 0.34}, "shares_at_the_fermi_level_percent": {"Sc 3d": 39, "Ge 4p": 28, "Ir 5d": 23, "Ge 4s": 3, "the rest": 7}, "states_at_the_fermi_level_per_eV_per_atom_of_its_element": {"Sc 3d": 0.53, "Ir 5d": 0.31, "Ge 4s": 0.021, "Ge 4p": 0.19}}, "ground_state": {"method": "r²SCAN", "program": "our DFT code", "energy_above_hull_meV_per_atom": 45, "magnetic_order": "none"}, "notes_on_the_results": {"notes": ["Within 1.5 eV of the Fermi level the density of states, per eV and atom and averaged over about 0.1 eV, is highest (0.67) at −1.10 eV. Within 1.5 eV of the Fermi level it is lowest (0.26) at +1.10 eV."]}, "run_times": {"this_property": ["Our DFT code, r²SCAN single point with density of states (16 atoms, 9×9×9 k-mesh, 17×17×17 k-mesh for the density of states): 2.8 min on 16 vCPUs (AMD EPYC)."]}}